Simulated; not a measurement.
{"series": "Thermal ALD from Co(iPr-amd)2 and Si3H8", "what_changes": "the film or its face", "about": "These values are gathered from the members' own records, and the series may have further members that aren't given here. A pair of members is compared in the methods that have both. The methods disagree on it if two put it in opposite orders, each by more than any stated margin, and it's otherwise too close to tell if one is within that margin. Signs are counted likewise. A percentage is null where the mean size is within the margin. Agreement between methods doesn't show that they're right.", "quantities": [{"quantity": "the lowest temperature at which the precursor by itself goes on depositing its metal, or a carbide, nitride, oxide or phosphide of it, in K", "methods_and_checks": ["Our own mean-field simulations of thermal ALD on one face of the film, every 25 °C from 50 to 650 °C, with rate constants from plane-wave DFT: rev-vdW-DF2's structures and vibrations, and each functional's single points. Doses are 10 Pa of the precursor for 2 s and 100 Pa of each co-reactant for 10 s. optB88-vdW is close kin to rev-vdW-DF2, and RPBE has no dispersion, which can give a molecule a false barrier to landing. The model has only the film's own surface and buries free carbon only where a quantity says so, so it can miss the decomposition that ends a real window. It assumes that by-products never return, so that an uphill cycle can run, that a dose of Si or B limits itself, and that just one layer of a compound film can react in a cycle, and mixes freely. It also assumes that H and a co-reactant's own species don't crowd the precursor's, though in DFT's layers they do. Many windows rest on that, so a note gives rev-vdW-DF2's value with shared crowding where it differs. Each cycle has its own list of steps, whose choice can change a carbon-bearing precursor's growth hundreds of times, and decide whether there is any. A full layer can jam, since a step's products need their whole size in it, which can give a false lack of growth. Growth can be very sensitive to those sizes: making one residue 7% smaller cut one cycle's a hundredfold, and giving fragments that differ only in H their own sizes, in place of one, moved some onsets by over 200 K, in several functionals alike. Growth counts as the film's where it's near its composition, the precursor doesn't go on depositing with its residues, and no one foreign solid stays favoured, with over one atom a nm² of its foreign elements on the face, through all the doses (in unlimited growth, the precursor's) of the last cycle, or of most of the last ones where they swing. One usually is after some dose, so a real film may be impure. Growth doesn't count as self-limited where a longer dose of the precursor, or of a co-reactant with Al or Zn, was found to raise the deposit steeply, to several layers. All four functionals put every checked deposition from a halide, a carbonyl or RuO4 too far uphill, by about half of its enthalpy's mean size, so a lack of growth, or etching, may be false even where they agree. This model missed our pass mark against published processes (70% of each outcome right, and temperatures within 50 K, better than guessing their median and 75% in order). So did an earlier version, whose cases guided its changes. It ran at its own doses, on flat faces, and is fitted to no case, but wasn't built blind to any. Growth counted, self-limited or not, at any temperature that the paper tried, unless one foreign solid stayed favoured. The figures are rev-vdW-DF2's. Its new cases are too few for a pass. Of 6 processes that grew the metal, it grew it in 3, but all of those are just old cases with one more dose. In 6 that grew an oxide or a nitride, it grew no metal, but nothing else either. For 7 precursors, its temperatures of decomposition were a mean 219 K from the published ones (42% of the absolute temperature; +162 K with its sign), or 120 K (23%; +40 K) if their carbon can become graphite, against 85 K for guessing their median. Many of the published ones are only upper bounds, and one is disputed. On the old cases, which are no test of the changes, it grew the metal in 19 of the 24 that did (RPBE in 4, and rev-vdW-DF2 in 2 if every adsorbate crowds every other), and wrongly in 3 of the 11 that didn't. It was off by 78 K (16%; +58 K) in 18 lowest reported temperatures of growth, against 47 K for guessing, and by 267 K (50%; +255 K) in 8 of decomposition, or 126 K (24%; +37 K) with graphite, against 86 K. Temperatures outside 50 to 650 °C count as those ends, and without graphite 9 of the 15 precursors didn't decompose below 650 °C. Most of the processes that grew the metal burn the ligands of Ru, Rh or Ir, and none confirms the model's growth from a chloride, or of a silicide or an aluminide. The model also missed our pass mark on published processes for Co, Cu, Ni, Pt, W and four nitrides, with no silicide or aluminide among them. They were listed beforehand, but the model was then changed after runs on closely related cycles, and a few weren't calculated. In rev-vdW-DF2 it grew the metal in 13 of 15 that did (7 if every adsorbate crowds every other, and 4 in RPBE), though two of those were only a Cu precursor's own decomposition. The count stayed at 13 until more of nitrogen's steps were added, which made it 14, but that came after these results had been seen, so the gain is no test. It grew the metal in just 2 of 12 more that had been set aside as poorer tests. It grew a conducting nitride in 2 of 10 that did, and only from 450 °C. Of 28 that gave an oxide, another nitride or nothing, it wrongly grew the conductor in 11 (4 with that crowding), and nothing in 14. With O₂ or O₃ as the only co-reactant, all 12 processes of Co, Cu, Ni and W really gave oxides, but it gave the metal in 7. It was off by a mean 122 K (23% of the absolute temperature; +89 K with its sign) in 11 lowest reported temperatures of growth, most of all on the nitrides, against 79 K for guessing their median. In 11 temperatures of decomposition, many only bounds and none on Cu or Ni, it was off by 264 K (51%; +264 K), or 135 K (26%; +84 K) with graphite, against 66 K. Those figures count as 650 °C the 2 that didn't grow below that, and the 7 that didn't decompose (1 with graphite)."], "members": [{"member": "CoSi(100)", "note": "No temperature can be given in r²SCAN+rVV10 and RPBE. Any metal from the precursor by itself grows at this compound face's rates, though it would soon cover the face, so such growth may be false. As the precursor lands, a ligand already lets go of much of its hold on the metal, so its binding includes that, and its first barriers aren't those of the whole molecule. Whether a search finds such a form is partly chance, and can make similar precursors' binding differ by over 2 eV. The precursor's carbon has no sink in the model's main runs, so any that stays shuts the face, and limits the growth by assumption. A lack of deposition by the precursor alone, or a window's upper end, is therefore no sign that it's stable. In the other limit, if its carbon can also become graphite with no barrier, which may be too easy, the precursor alone first goes on depositing at 100 °C in rev-vdW-DF2. Only bare C atoms and chains become graphite, so any other fragments can jam the face, and delay that by over 100 K. Each functional takes free Co(iPr-amd)2 at its own lowest spin, with 1 unpaired electron in rev-vdW-DF2, but 3 in r²SCAN+rVV10 and 3 in RPBE. On the face they all began from rev-vdW-DF2's spin, so one that favours another may bind it too weakly, by up to several tenths of an eV.", "rev-vdW-DF2": 373.0}, {"member": "CoSi₂(110)", "note": "No temperature can be given in rev-vdW-DF2, r²SCAN+rVV10, optB88-vdW and RPBE. As the precursor lands, a ligand already lets go of much of its hold on the metal, so its binding includes that, and its first barriers aren't those of the whole molecule. Whether a search finds such a form is partly chance, and can make similar precursors' binding differ by over 2 eV. The precursor's carbon has no sink in the model's main runs, so any that stays shuts the face, and limits the growth by assumption. A lack of deposition by the precursor alone, or a window's upper end, is therefore no sign that it's stable. In the other limit, if its carbon can also become graphite with no barrier, which may be too easy, the precursor alone first goes on depositing at 375 °C in rev-vdW-DF2. Only bare C atoms and chains become graphite, so any other fragments can jam the face, and delay that by over 100 K. Each functional takes free Co(iPr-amd)2 at its own lowest spin, with 1 unpaired electron in rev-vdW-DF2, but 3 in r²SCAN+rVV10 and 3 in RPBE. On the face they all began from rev-vdW-DF2's spin, so one that favours another may bind it too weakly, by up to several tenths of an eV."}, {"member": "CoSi₂(111)", "note": "No temperature can be given in RPBE. Any metal from the precursor by itself grows at this compound face's rates, though it would soon cover the face, so such growth may be false. As the precursor lands, a ligand already lets go of much of its hold on the metal, so its binding includes that, and its first barriers aren't those of the whole molecule. Whether a search finds such a form is partly chance, and can make similar precursors' binding differ by over 2 eV. The precursor's carbon has no sink in the model's main runs, so any that stays shuts the face, and limits the growth by assumption. A lack of deposition by the precursor alone, or a window's upper end, is therefore no sign that it's stable. In the other limit, if its carbon can also become graphite with no barrier, which may be too easy, the precursor alone first goes on depositing at 250 °C in rev-vdW-DF2. Only bare C atoms and chains become graphite, so any other fragments can jam the face, and delay that by over 100 K. Each functional takes free Co(iPr-amd)2 at its own lowest spin, with 1 unpaired electron in rev-vdW-DF2, but 3 in r²SCAN+rVV10 and 3 in RPBE. On the face they all began from rev-vdW-DF2's spin, so one that favours another may bind it too weakly, by up to several tenths of an eV. Near or below the simulated amounts of N*, DFT's layers rebuild the face or react, so their saturation is unsure, and a real face may go on reacting.", "rev-vdW-DF2": 523.0, "optB88-vdW": 548.0}]}, {"quantity": "the lowest temperature at which one dose of the precursor by itself leaves a C atom a nm² in broken ligands, in K", "methods_and_checks": ["Our own mean-field simulations of thermal ALD on one face of the film, every 25 °C from 50 to 650 °C, with rate constants from plane-wave DFT: rev-vdW-DF2's structures and vibrations, and each functional's single points. Doses are 10 Pa of the precursor for 2 s and 100 Pa of each co-reactant for 10 s. optB88-vdW is close kin to rev-vdW-DF2, and RPBE has no dispersion, which can give a molecule a false barrier to landing. The model has only the film's own surface and buries free carbon only where a quantity says so, so it can miss the decomposition that ends a real window. It assumes that by-products never return, so that an uphill cycle can run, that a dose of Si or B limits itself, and that just one layer of a compound film can react in a cycle, and mixes freely. It also assumes that H and a co-reactant's own species don't crowd the precursor's, though in DFT's layers they do. Many windows rest on that, so a note gives rev-vdW-DF2's value with shared crowding where it differs. Each cycle has its own list of steps, whose choice can change a carbon-bearing precursor's growth hundreds of times, and decide whether there is any. A full layer can jam, since a step's products need their whole size in it, which can give a false lack of growth. Growth can be very sensitive to those sizes: making one residue 7% smaller cut one cycle's a hundredfold, and giving fragments that differ only in H their own sizes, in place of one, moved some onsets by over 200 K, in several functionals alike. Growth counts as the film's where it's near its composition, the precursor doesn't go on depositing with its residues, and no one foreign solid stays favoured, with over one atom a nm² of its foreign elements on the face, through all the doses (in unlimited growth, the precursor's) of the last cycle, or of most of the last ones where they swing. One usually is after some dose, so a real film may be impure. Growth doesn't count as self-limited where a longer dose of the precursor, or of a co-reactant with Al or Zn, was found to raise the deposit steeply, to several layers. All four functionals put every checked deposition from a halide, a carbonyl or RuO4 too far uphill, by about half of its enthalpy's mean size, so a lack of growth, or etching, may be false even where they agree. This model missed our pass mark against published processes (70% of each outcome right, and temperatures within 50 K, better than guessing their median and 75% in order). So did an earlier version, whose cases guided its changes. It ran at its own doses, on flat faces, and is fitted to no case, but wasn't built blind to any. Growth counted, self-limited or not, at any temperature that the paper tried, unless one foreign solid stayed favoured. The figures are rev-vdW-DF2's. Its new cases are too few for a pass. Of 6 processes that grew the metal, it grew it in 3, but all of those are just old cases with one more dose. In 6 that grew an oxide or a nitride, it grew no metal, but nothing else either. For 7 precursors, its temperatures of decomposition were a mean 219 K from the published ones (42% of the absolute temperature; +162 K with its sign), or 120 K (23%; +40 K) if their carbon can become graphite, against 85 K for guessing their median. Many of the published ones are only upper bounds, and one is disputed. On the old cases, which are no test of the changes, it grew the metal in 19 of the 24 that did (RPBE in 4, and rev-vdW-DF2 in 2 if every adsorbate crowds every other), and wrongly in 3 of the 11 that didn't. It was off by 78 K (16%; +58 K) in 18 lowest reported temperatures of growth, against 47 K for guessing, and by 267 K (50%; +255 K) in 8 of decomposition, or 126 K (24%; +37 K) with graphite, against 86 K. Temperatures outside 50 to 650 °C count as those ends, and without graphite 9 of the 15 precursors didn't decompose below 650 °C. Most of the processes that grew the metal burn the ligands of Ru, Rh or Ir, and none confirms the model's growth from a chloride, or of a silicide or an aluminide. The model also missed our pass mark on published processes for Co, Cu, Ni, Pt, W and four nitrides, with no silicide or aluminide among them. They were listed beforehand, but the model was then changed after runs on closely related cycles, and a few weren't calculated. In rev-vdW-DF2 it grew the metal in 13 of 15 that did (7 if every adsorbate crowds every other, and 4 in RPBE), though two of those were only a Cu precursor's own decomposition. The count stayed at 13 until more of nitrogen's steps were added, which made it 14, but that came after these results had been seen, so the gain is no test. It grew the metal in just 2 of 12 more that had been set aside as poorer tests. It grew a conducting nitride in 2 of 10 that did, and only from 450 °C. Of 28 that gave an oxide, another nitride or nothing, it wrongly grew the conductor in 11 (4 with that crowding), and nothing in 14. With O₂ or O₃ as the only co-reactant, all 12 processes of Co, Cu, Ni and W really gave oxides, but it gave the metal in 7. It was off by a mean 122 K (23% of the absolute temperature; +89 K with its sign) in 11 lowest reported temperatures of growth, most of all on the nitrides, against 79 K for guessing their median. In 11 temperatures of decomposition, many only bounds and none on Cu or Ni, it was off by 264 K (51%; +264 K), or 135 K (26%; +84 K) with graphite, against 66 K. Those figures count as 650 °C the 2 that didn't grow below that, and the 7 that didn't decompose (1 with graphite)."], "members": [{"member": "CoSi(100)", "note": "None up to 923 K in RPBE. Perhaps lower in rev-vdW-DF2, r²SCAN+rVV10 and optB88-vdW. Any metal from the precursor by itself grows at this compound face's rates, though it would soon cover the face, so such growth may be false. As the precursor lands, a ligand already lets go of much of its hold on the metal, so its binding includes that, and its first barriers aren't those of the whole molecule. Whether a search finds such a form is partly chance, and can make similar precursors' binding differ by over 2 eV. The precursor's carbon has no sink in the model's main runs, so any that stays shuts the face, and limits the growth by assumption. A lack of deposition by the precursor alone, or a window's upper end, is therefore no sign that it's stable. In the other limit, if its carbon can also become graphite with no barrier, which may be too easy, the precursor alone first goes on depositing at 100 °C in rev-vdW-DF2. Only bare C atoms and chains become graphite, so any other fragments can jam the face, and delay that by over 100 K. Each functional takes free Co(iPr-amd)2 at its own lowest spin, with 1 unpaired electron in rev-vdW-DF2, but 3 in r²SCAN+rVV10 and 3 in RPBE. On the face they all began from rev-vdW-DF2's spin, so one that favours another may bind it too weakly, by up to several tenths of an eV.", "rev-vdW-DF2": 323.0, "r²SCAN+rVV10": 323.0, "optB88-vdW": 323.0}, {"member": "CoSi₂(110)", "note": "None up to 923 K in RPBE. Perhaps lower in rev-vdW-DF2, r²SCAN+rVV10 and optB88-vdW. As the precursor lands, a ligand already lets go of much of its hold on the metal, so its binding includes that, and its first barriers aren't those of the whole molecule. Whether a search finds such a form is partly chance, and can make similar precursors' binding differ by over 2 eV. The precursor's carbon has no sink in the model's main runs, so any that stays shuts the face, and limits the growth by assumption. A lack of deposition by the precursor alone, or a window's upper end, is therefore no sign that it's stable. In the other limit, if its carbon can also become graphite with no barrier, which may be too easy, the precursor alone first goes on depositing at 375 °C in rev-vdW-DF2. Only bare C atoms and chains become graphite, so any other fragments can jam the face, and delay that by over 100 K. Each functional takes free Co(iPr-amd)2 at its own lowest spin, with 1 unpaired electron in rev-vdW-DF2, but 3 in r²SCAN+rVV10 and 3 in RPBE. On the face they all began from rev-vdW-DF2's spin, so one that favours another may bind it too weakly, by up to several tenths of an eV.", "rev-vdW-DF2": 323.0, "r²SCAN+rVV10": 323.0, "optB88-vdW": 323.0}, {"member": "CoSi₂(111)", "note": "None up to 923 K in RPBE. Perhaps lower in rev-vdW-DF2, r²SCAN+rVV10 and optB88-vdW. Any metal from the precursor by itself grows at this compound face's rates, though it would soon cover the face, so such growth may be false. As the precursor lands, a ligand already lets go of much of its hold on the metal, so its binding includes that, and its first barriers aren't those of the whole molecule. Whether a search finds such a form is partly chance, and can make similar precursors' binding differ by over 2 eV. The precursor's carbon has no sink in the model's main runs, so any that stays shuts the face, and limits the growth by assumption. A lack of deposition by the precursor alone, or a window's upper end, is therefore no sign that it's stable. In the other limit, if its carbon can also become graphite with no barrier, which may be too easy, the precursor alone first goes on depositing at 250 °C in rev-vdW-DF2. Only bare C atoms and chains become graphite, so any other fragments can jam the face, and delay that by over 100 K. Each functional takes free Co(iPr-amd)2 at its own lowest spin, with 1 unpaired electron in rev-vdW-DF2, but 3 in r²SCAN+rVV10 and 3 in RPBE. On the face they all began from rev-vdW-DF2's spin, so one that favours another may bind it too weakly, by up to several tenths of an eV. Near or below the simulated amounts of N*, DFT's layers rebuild the face or react, so their saturation is unsure, and a real face may go on reacting.", "rev-vdW-DF2": 323.0, "r²SCAN+rVV10": 323.0, "optB88-vdW": 323.0}], "agreement": {"margin": 25.0, "all methods": {"on_each_member's_sign": {"agree": 3, "disagree": 0}, "on_each_pair's_order": {"agree": 0, "disagree": 0, "too_close_to_tell": 3}}, "r²SCAN+rVV10 against rev-vdW-DF2": {"on_each_member's_sign": {"agree": 3, "disagree": 0}, "on_each_pair's_order": {"agree": 0, "disagree": 0, "too_close_to_tell": 3}, "mean_difference": 0.0, "mean_absolute_difference_as_percent_of_the_mean_size": 0.0, "mean_absolute_difference_in_changes_between_members_as_percent_of_their_mean_size": null}, "optB88-vdW against rev-vdW-DF2": {"on_each_member's_sign": {"agree": 3, "disagree": 0}, "on_each_pair's_order": {"agree": 0, "disagree": 0, "too_close_to_tell": 3}, "mean_difference": 0.0, "mean_absolute_difference_as_percent_of_the_mean_size": 0.0, "mean_absolute_difference_in_changes_between_members_as_percent_of_their_mean_size": null}}}, {"quantity": "the lowest temperature at which the precursor by itself goes on depositing if its carbon can also become graphite with no barrier, in K", "methods_and_checks": ["Our own mean-field simulations of thermal ALD on one face of the film, every 25 °C from 50 to 650 °C, with rate constants from plane-wave DFT: rev-vdW-DF2's structures and vibrations, and each functional's single points. Doses are 10 Pa of the precursor for 2 s and 100 Pa of each co-reactant for 10 s. optB88-vdW is close kin to rev-vdW-DF2, and RPBE has no dispersion, which can give a molecule a false barrier to landing. The model has only the film's own surface and buries free carbon only where a quantity says so, so it can miss the decomposition that ends a real window. It assumes that by-products never return, so that an uphill cycle can run, that a dose of Si or B limits itself, and that just one layer of a compound film can react in a cycle, and mixes freely. It also assumes that H and a co-reactant's own species don't crowd the precursor's, though in DFT's layers they do. Many windows rest on that, so a note gives rev-vdW-DF2's value with shared crowding where it differs. Each cycle has its own list of steps, whose choice can change a carbon-bearing precursor's growth hundreds of times, and decide whether there is any. A full layer can jam, since a step's products need their whole size in it, which can give a false lack of growth. Growth can be very sensitive to those sizes: making one residue 7% smaller cut one cycle's a hundredfold, and giving fragments that differ only in H their own sizes, in place of one, moved some onsets by over 200 K, in several functionals alike. Growth counts as the film's where it's near its composition, the precursor doesn't go on depositing with its residues, and no one foreign solid stays favoured, with over one atom a nm² of its foreign elements on the face, through all the doses (in unlimited growth, the precursor's) of the last cycle, or of most of the last ones where they swing. One usually is after some dose, so a real film may be impure. Growth doesn't count as self-limited where a longer dose of the precursor, or of a co-reactant with Al or Zn, was found to raise the deposit steeply, to several layers. All four functionals put every checked deposition from a halide, a carbonyl or RuO4 too far uphill, by about half of its enthalpy's mean size, so a lack of growth, or etching, may be false even where they agree. This model missed our pass mark against published processes (70% of each outcome right, and temperatures within 50 K, better than guessing their median and 75% in order). So did an earlier version, whose cases guided its changes. It ran at its own doses, on flat faces, and is fitted to no case, but wasn't built blind to any. Growth counted, self-limited or not, at any temperature that the paper tried, unless one foreign solid stayed favoured. The figures are rev-vdW-DF2's. Its new cases are too few for a pass. Of 6 processes that grew the metal, it grew it in 3, but all of those are just old cases with one more dose. In 6 that grew an oxide or a nitride, it grew no metal, but nothing else either. For 7 precursors, its temperatures of decomposition were a mean 219 K from the published ones (42% of the absolute temperature; +162 K with its sign), or 120 K (23%; +40 K) if their carbon can become graphite, against 85 K for guessing their median. Many of the published ones are only upper bounds, and one is disputed. On the old cases, which are no test of the changes, it grew the metal in 19 of the 24 that did (RPBE in 4, and rev-vdW-DF2 in 2 if every adsorbate crowds every other), and wrongly in 3 of the 11 that didn't. It was off by 78 K (16%; +58 K) in 18 lowest reported temperatures of growth, against 47 K for guessing, and by 267 K (50%; +255 K) in 8 of decomposition, or 126 K (24%; +37 K) with graphite, against 86 K. Temperatures outside 50 to 650 °C count as those ends, and without graphite 9 of the 15 precursors didn't decompose below 650 °C. Most of the processes that grew the metal burn the ligands of Ru, Rh or Ir, and none confirms the model's growth from a chloride, or of a silicide or an aluminide. The model also missed our pass mark on published processes for Co, Cu, Ni, Pt, W and four nitrides, with no silicide or aluminide among them. They were listed beforehand, but the model was then changed after runs on closely related cycles, and a few weren't calculated. In rev-vdW-DF2 it grew the metal in 13 of 15 that did (7 if every adsorbate crowds every other, and 4 in RPBE), though two of those were only a Cu precursor's own decomposition. The count stayed at 13 until more of nitrogen's steps were added, which made it 14, but that came after these results had been seen, so the gain is no test. It grew the metal in just 2 of 12 more that had been set aside as poorer tests. It grew a conducting nitride in 2 of 10 that did, and only from 450 °C. Of 28 that gave an oxide, another nitride or nothing, it wrongly grew the conductor in 11 (4 with that crowding), and nothing in 14. With O₂ or O₃ as the only co-reactant, all 12 processes of Co, Cu, Ni and W really gave oxides, but it gave the metal in 7. It was off by a mean 122 K (23% of the absolute temperature; +89 K with its sign) in 11 lowest reported temperatures of growth, most of all on the nitrides, against 79 K for guessing their median. In 11 temperatures of decomposition, many only bounds and none on Cu or Ni, it was off by 264 K (51%; +264 K), or 135 K (26%; +84 K) with graphite, against 66 K. Those figures count as 650 °C the 2 that didn't grow below that, and the 7 that didn't decompose (1 with graphite)."], "members": [{"member": "CoSi(100)", "note": "No temperature can be given in RPBE. Any metal from the precursor by itself grows at this compound face's rates, though it would soon cover the face, so such growth may be false. As the precursor lands, a ligand already lets go of much of its hold on the metal, so its binding includes that, and its first barriers aren't those of the whole molecule. Whether a search finds such a form is partly chance, and can make similar precursors' binding differ by over 2 eV. The precursor's carbon has no sink in the model's main runs, so any that stays shuts the face, and limits the growth by assumption. A lack of deposition by the precursor alone, or a window's upper end, is therefore no sign that it's stable. In the other limit, if its carbon can also become graphite with no barrier, which may be too easy, the precursor alone first goes on depositing at 100 °C in rev-vdW-DF2. Only bare C atoms and chains become graphite, so any other fragments can jam the face, and delay that by over 100 K. Each functional takes free Co(iPr-amd)2 at its own lowest spin, with 1 unpaired electron in rev-vdW-DF2, but 3 in r²SCAN+rVV10 and 3 in RPBE. On the face they all began from rev-vdW-DF2's spin, so one that favours another may bind it too weakly, by up to several tenths of an eV.", "rev-vdW-DF2": 373.0}, {"member": "CoSi₂(110)", "note": "No temperature can be given in RPBE. With shared crowding, none. As the precursor lands, a ligand already lets go of much of its hold on the metal, so its binding includes that, and its first barriers aren't those of the whole molecule. Whether a search finds such a form is partly chance, and can make similar precursors' binding differ by over 2 eV. The precursor's carbon has no sink in the model's main runs, so any that stays shuts the face, and limits the growth by assumption. A lack of deposition by the precursor alone, or a window's upper end, is therefore no sign that it's stable. In the other limit, if its carbon can also become graphite with no barrier, which may be too easy, the precursor alone first goes on depositing at 375 °C in rev-vdW-DF2. Only bare C atoms and chains become graphite, so any other fragments can jam the face, and delay that by over 100 K. Each functional takes free Co(iPr-amd)2 at its own lowest spin, with 1 unpaired electron in rev-vdW-DF2, but 3 in r²SCAN+rVV10 and 3 in RPBE. On the face they all began from rev-vdW-DF2's spin, so one that favours another may bind it too weakly, by up to several tenths of an eV.", "rev-vdW-DF2": 648.0, "r²SCAN+rVV10": 698.0}, {"member": "CoSi₂(111)", "note": "No temperature can be given in RPBE. Any metal from the precursor by itself grows at this compound face's rates, though it would soon cover the face, so such growth may be false. As the precursor lands, a ligand already lets go of much of its hold on the metal, so its binding includes that, and its first barriers aren't those of the whole molecule. Whether a search finds such a form is partly chance, and can make similar precursors' binding differ by over 2 eV. The precursor's carbon has no sink in the model's main runs, so any that stays shuts the face, and limits the growth by assumption. A lack of deposition by the precursor alone, or a window's upper end, is therefore no sign that it's stable. In the other limit, if its carbon can also become graphite with no barrier, which may be too easy, the precursor alone first goes on depositing at 250 °C in rev-vdW-DF2. Only bare C atoms and chains become graphite, so any other fragments can jam the face, and delay that by over 100 K. Each functional takes free Co(iPr-amd)2 at its own lowest spin, with 1 unpaired electron in rev-vdW-DF2, but 3 in r²SCAN+rVV10 and 3 in RPBE. On the face they all began from rev-vdW-DF2's spin, so one that favours another may bind it too weakly, by up to several tenths of an eV. Near or below the simulated amounts of N*, DFT's layers rebuild the face or react, so their saturation is unsure, and a real face may go on reacting.", "rev-vdW-DF2": 523.0, "optB88-vdW": 548.0}]}, {"quantity": "the width of the film's window of self-limited growth up to 400 °C, in K (25 for each temperature in it)", "methods_and_checks": ["Our own mean-field simulations of thermal ALD on one face of the film, every 25 °C from 50 to 650 °C, with rate constants from plane-wave DFT: rev-vdW-DF2's structures and vibrations, and each functional's single points. Doses are 10 Pa of the precursor for 2 s and 100 Pa of each co-reactant for 10 s. optB88-vdW is close kin to rev-vdW-DF2, and RPBE has no dispersion, which can give a molecule a false barrier to landing. The model has only the film's own surface and buries free carbon only where a quantity says so, so it can miss the decomposition that ends a real window. It assumes that by-products never return, so that an uphill cycle can run, that a dose of Si or B limits itself, and that just one layer of a compound film can react in a cycle, and mixes freely. It also assumes that H and a co-reactant's own species don't crowd the precursor's, though in DFT's layers they do. Many windows rest on that, so a note gives rev-vdW-DF2's value with shared crowding where it differs. Each cycle has its own list of steps, whose choice can change a carbon-bearing precursor's growth hundreds of times, and decide whether there is any. A full layer can jam, since a step's products need their whole size in it, which can give a false lack of growth. Growth can be very sensitive to those sizes: making one residue 7% smaller cut one cycle's a hundredfold, and giving fragments that differ only in H their own sizes, in place of one, moved some onsets by over 200 K, in several functionals alike. Growth counts as the film's where it's near its composition, the precursor doesn't go on depositing with its residues, and no one foreign solid stays favoured, with over one atom a nm² of its foreign elements on the face, through all the doses (in unlimited growth, the precursor's) of the last cycle, or of most of the last ones where they swing. One usually is after some dose, so a real film may be impure. Growth doesn't count as self-limited where a longer dose of the precursor, or of a co-reactant with Al or Zn, was found to raise the deposit steeply, to several layers. All four functionals put every checked deposition from a halide, a carbonyl or RuO4 too far uphill, by about half of its enthalpy's mean size, so a lack of growth, or etching, may be false even where they agree. This model missed our pass mark against published processes (70% of each outcome right, and temperatures within 50 K, better than guessing their median and 75% in order). So did an earlier version, whose cases guided its changes. It ran at its own doses, on flat faces, and is fitted to no case, but wasn't built blind to any. Growth counted, self-limited or not, at any temperature that the paper tried, unless one foreign solid stayed favoured. The figures are rev-vdW-DF2's. Its new cases are too few for a pass. Of 6 processes that grew the metal, it grew it in 3, but all of those are just old cases with one more dose. In 6 that grew an oxide or a nitride, it grew no metal, but nothing else either. For 7 precursors, its temperatures of decomposition were a mean 219 K from the published ones (42% of the absolute temperature; +162 K with its sign), or 120 K (23%; +40 K) if their carbon can become graphite, against 85 K for guessing their median. Many of the published ones are only upper bounds, and one is disputed. On the old cases, which are no test of the changes, it grew the metal in 19 of the 24 that did (RPBE in 4, and rev-vdW-DF2 in 2 if every adsorbate crowds every other), and wrongly in 3 of the 11 that didn't. It was off by 78 K (16%; +58 K) in 18 lowest reported temperatures of growth, against 47 K for guessing, and by 267 K (50%; +255 K) in 8 of decomposition, or 126 K (24%; +37 K) with graphite, against 86 K. Temperatures outside 50 to 650 °C count as those ends, and without graphite 9 of the 15 precursors didn't decompose below 650 °C. Most of the processes that grew the metal burn the ligands of Ru, Rh or Ir, and none confirms the model's growth from a chloride, or of a silicide or an aluminide. The model also missed our pass mark on published processes for Co, Cu, Ni, Pt, W and four nitrides, with no silicide or aluminide among them. They were listed beforehand, but the model was then changed after runs on closely related cycles, and a few weren't calculated. In rev-vdW-DF2 it grew the metal in 13 of 15 that did (7 if every adsorbate crowds every other, and 4 in RPBE), though two of those were only a Cu precursor's own decomposition. The count stayed at 13 until more of nitrogen's steps were added, which made it 14, but that came after these results had been seen, so the gain is no test. It grew the metal in just 2 of 12 more that had been set aside as poorer tests. It grew a conducting nitride in 2 of 10 that did, and only from 450 °C. Of 28 that gave an oxide, another nitride or nothing, it wrongly grew the conductor in 11 (4 with that crowding), and nothing in 14. With O₂ or O₃ as the only co-reactant, all 12 processes of Co, Cu, Ni and W really gave oxides, but it gave the metal in 7. It was off by a mean 122 K (23% of the absolute temperature; +89 K with its sign) in 11 lowest reported temperatures of growth, most of all on the nitrides, against 79 K for guessing their median. In 11 temperatures of decomposition, many only bounds and none on Cu or Ni, it was off by 264 K (51%; +264 K), or 135 K (26%; +84 K) with graphite, against 66 K. Those figures count as 650 °C the 2 that didn't grow below that, and the 7 that didn't decompose (1 with graphite)."], "members": [{"member": "CoSi(100)", "note": "Any metal from the precursor by itself grows at this compound face's rates, though it would soon cover the face, so such growth may be false. As the precursor lands, a ligand already lets go of much of its hold on the metal, so its binding includes that, and its first barriers aren't those of the whole molecule. Whether a search finds such a form is partly chance, and can make similar precursors' binding differ by over 2 eV. The precursor's carbon has no sink in the model's main runs, so any that stays shuts the face, and limits the growth by assumption. A lack of deposition by the precursor alone, or a window's upper end, is therefore no sign that it's stable. In the other limit, if its carbon can also become graphite with no barrier, which may be too easy, the precursor alone first goes on depositing at 100 °C in rev-vdW-DF2. Only bare C atoms and chains become graphite, so any other fragments can jam the face, and delay that by over 100 K. Each functional takes free Co(iPr-amd)2 at its own lowest spin, with 1 unpaired electron in rev-vdW-DF2, but 3 in r²SCAN+rVV10 and 3 in RPBE. On the face they all began from rev-vdW-DF2's spin, so one that favours another may bind it too weakly, by up to several tenths of an eV.", "rev-vdW-DF2": 0.0, "r²SCAN+rVV10": 0.0, "optB88-vdW": 0.0, "RPBE": 0.0}, {"member": "CoSi₂(110)", "note": "As the precursor lands, a ligand already lets go of much of its hold on the metal, so its binding includes that, and its first barriers aren't those of the whole molecule. Whether a search finds such a form is partly chance, and can make similar precursors' binding differ by over 2 eV. The precursor's carbon has no sink in the model's main runs, so any that stays shuts the face, and limits the growth by assumption. A lack of deposition by the precursor alone, or a window's upper end, is therefore no sign that it's stable. In the other limit, if its carbon can also become graphite with no barrier, which may be too easy, the precursor alone first goes on depositing at 375 °C in rev-vdW-DF2. Only bare C atoms and chains become graphite, so any other fragments can jam the face, and delay that by over 100 K. Each functional takes free Co(iPr-amd)2 at its own lowest spin, with 1 unpaired electron in rev-vdW-DF2, but 3 in r²SCAN+rVV10 and 3 in RPBE. On the face they all began from rev-vdW-DF2's spin, so one that favours another may bind it too weakly, by up to several tenths of an eV.", "rev-vdW-DF2": 0.0, "r²SCAN+rVV10": 0.0, "optB88-vdW": 0.0, "RPBE": 0.0}, {"member": "CoSi₂(111)", "note": "Any metal from the precursor by itself grows at this compound face's rates, though it would soon cover the face, so such growth may be false. As the precursor lands, a ligand already lets go of much of its hold on the metal, so its binding includes that, and its first barriers aren't those of the whole molecule. Whether a search finds such a form is partly chance, and can make similar precursors' binding differ by over 2 eV. The precursor's carbon has no sink in the model's main runs, so any that stays shuts the face, and limits the growth by assumption. A lack of deposition by the precursor alone, or a window's upper end, is therefore no sign that it's stable. In the other limit, if its carbon can also become graphite with no barrier, which may be too easy, the precursor alone first goes on depositing at 250 °C in rev-vdW-DF2. Only bare C atoms and chains become graphite, so any other fragments can jam the face, and delay that by over 100 K. Each functional takes free Co(iPr-amd)2 at its own lowest spin, with 1 unpaired electron in rev-vdW-DF2, but 3 in r²SCAN+rVV10 and 3 in RPBE. On the face they all began from rev-vdW-DF2's spin, so one that favours another may bind it too weakly, by up to several tenths of an eV. Growth counts as self-limited at 350 to 375 °C in rev-vdW-DF2; 350 °C in optB88-vdW, though it's unlimited at a lower temperature. Only thresholds tell the two apart, so it may still rise in step with the dose. Near or below the simulated amounts of N*, DFT's layers rebuild the face or react, so their saturation is unsure, and a real face may go on reacting.", "rev-vdW-DF2": 0.0, "r²SCAN+rVV10": 0.0, "optB88-vdW": 0.0, "RPBE": 0.0}], "agreement": {"margin": 25.0, "all methods but RPBE": {"on_each_member's_sign": {"agree": 0, "disagree": 0, "too_close_to_tell": 3}, "on_each_pair's_order": {"agree": 0, "disagree": 0, "too_close_to_tell": 3}}, "all methods": {"on_each_member's_sign": {"agree": 0, "disagree": 0, "too_close_to_tell": 3}, "on_each_pair's_order": {"agree": 0, "disagree": 0, "too_close_to_tell": 3}}, "r²SCAN+rVV10 against rev-vdW-DF2": {"on_each_member's_sign": {"agree": 0, "disagree": 0, "too_close_to_tell": 3}, "on_each_pair's_order": {"agree": 0, "disagree": 0, "too_close_to_tell": 3}, "mean_difference": 0.0, "mean_absolute_difference_as_percent_of_the_mean_size": null, "mean_absolute_difference_in_changes_between_members_as_percent_of_their_mean_size": null}, "optB88-vdW against rev-vdW-DF2": {"on_each_member's_sign": {"agree": 0, "disagree": 0, "too_close_to_tell": 3}, "on_each_pair's_order": {"agree": 0, "disagree": 0, "too_close_to_tell": 3}, "mean_difference": 0.0, "mean_absolute_difference_as_percent_of_the_mean_size": null, "mean_absolute_difference_in_changes_between_members_as_percent_of_their_mean_size": null}, "RPBE against rev-vdW-DF2": {"on_each_member's_sign": {"agree": 0, "disagree": 0, "too_close_to_tell": 3}, "on_each_pair's_order": {"agree": 0, "disagree": 0, "too_close_to_tell": 3}, "mean_difference": 0.0, "mean_absolute_difference_as_percent_of_the_mean_size": null, "mean_absolute_difference_in_changes_between_members_as_percent_of_their_mean_size": null}}}]}